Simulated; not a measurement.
{"series": "Defects on a site of Zr in monoclinic ZrO2, at the charge -3", "what_changes": "the guest", "about": "These values are gathered from the members' own records, and the series may have further members that aren't given here. A pair of members is compared in the methods that have both. The methods disagree on it if two put it in opposite orders, each by more than any stated margin, and it's otherwise too close to tell if one is within that margin. Signs are counted likewise. A percentage is null where the mean size is within the margin. Agreement between methods doesn't show that they're right.", "quantities": [{"quantity": "the relaxation volume with the Fermi level tied to the valence band's edge, in Å³", "methods_and_checks": ["Plane-wave PAW DFT, from supercells' stresses, with each method on its own lattice. Against measurements, and as a share of their mean size, HSE06 missed the volumes of 12 dopants in Si, Ge, GaAs and diamond by 20% on average, the pressure shifts of 16 levels in Si, Ge, GaAs and InP by 19%, and the traceless dipoles of 6 defects in Si and diamond by 26%, with every clear sign right. Most of those levels' shifts are largely the band's own. No other host was checked, and so no oxide or nitride."], "members": [{"member": "Ag on a site of Zr", "HSE06": 11.0, "DD-r²SCAN": 12.5, "r²SCAN": 12.2}, {"member": "Cu on a site of Zr", "HSE06": 7.1, "DD-r²SCAN": 9.0, "r²SCAN": 9.4}, {"member": "Li on a site of Zr", "HSE06": 4.1, "DD-r²SCAN": 6.9, "r²SCAN": 6.4}, {"member": "Rh on a site of Zr", "HSE06": 6.1, "DD-r²SCAN": 7.9, "r²SCAN": 8.0}], "agreement": {"margin": 0.7, "all methods": {"on_each_member's_sign": {"agree": 4, "disagree": 0}, "on_each_pair's_order": {"agree": 6, "disagree": 0}}, "DD-r²SCAN against HSE06": {"on_each_member's_sign": {"agree": 4, "disagree": 0}, "on_each_pair's_order": {"agree": 6, "disagree": 0}, "mean_difference": 2.0, "mean_absolute_difference_as_percent_of_the_mean_size": 28.3, "mean_absolute_difference_in_changes_between_members_as_percent_of_their_mean_size": 18.4}, "r²SCAN against HSE06": {"on_each_member's_sign": {"agree": 4, "disagree": 0}, "on_each_pair's_order": {"agree": 6, "disagree": 0}, "mean_difference": 1.93, "mean_absolute_difference_as_percent_of_the_mean_size": 27.2, "mean_absolute_difference_in_changes_between_members_as_percent_of_their_mean_size": 17.1}}}]}